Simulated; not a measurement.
{"series": "Ordered monolayers: R = octyl; bare TiN(100); 3.74 molecules per nm²", "what_changes": "the head", "about": "These values are gathered from the members' own records, and the series may have further members that aren't given here. A pair of members is compared in the methods that have both. The methods disagree on it if two put it in opposite orders, each by more than any stated margin, and it's otherwise too close to tell if one is within that margin. Signs are counted likewise. A percentage is null where the mean size is within the margin. Agreement between methods doesn't show that they're right.", "quantities": [{"quantity": "the energy of the equation, per molecule, in eV", "methods_and_checks": ["Plane-wave PAW DFT in VASP 6.6.1, at 0 K with no vibrations. rev-vdW-DF2 relaxed the structures, and r²SCAN+rVV10, optB88-vdW and BEEF-vdW are single points on those. These calculations missed our marks against measured monolayers, as their changes of work function are off by 69 to 87%, mostly too negative, and their energies are unchecked. A second, harder search of 55 random layers found a packing over 0.1 eV lower for 3 of them, by up to 0.3 eV (16%). It moved their changes of work function, which depend strongly on the packing, by about 0.14 eV (12%) on average, and by up to 1.6 eV."], "members": [{"member": "R–COOH → RCOO* + ½ H₂", "rev-vdW-DF2": -2.88, "r²SCAN+rVV10": -3.14, "optB88-vdW": -3.31, "BEEF-vdW": -2.63}, {"member": "R–C≡CH → RCC* + ½ H₂", "rev-vdW-DF2": -0.9, "r²SCAN+rVV10": -1.1, "optB88-vdW": -1.28, "BEEF-vdW": -0.78}, {"member": "R–NH₂ → RNH₂*", "rev-vdW-DF2": -1.42, "r²SCAN+rVV10": -1.59, "optB88-vdW": -1.74, "BEEF-vdW": -0.85}, {"member": "R–OH → RO* + ½ H₂", "rev-vdW-DF2": -1.89, "r²SCAN+rVV10": -2.1, "optB88-vdW": -2.3, "BEEF-vdW": -1.63}, {"member": "R–PO(OH)₂ → RPO₃* + H₂", "rev-vdW-DF2": -3.26, "r²SCAN+rVV10": -3.66, "optB88-vdW": -3.78, "BEEF-vdW": -2.83}, {"member": "R–PO(OH)₂ → RPO₃H* + ½ H₂", "rev-vdW-DF2": -3.63, "r²SCAN+rVV10": -3.99, "optB88-vdW": -4.1, "BEEF-vdW": -3.07}, {"member": "R–SH → RS* + ½ H₂", "rev-vdW-DF2": -1.72, "r²SCAN+rVV10": -1.9, "optB88-vdW": -2.08, "BEEF-vdW": -1.41}, {"member": "R–SO₃H → RSO₃* + ½ H₂", "rev-vdW-DF2": -3.15, "r²SCAN+rVV10": -3.53, "optB88-vdW": -3.64, "BEEF-vdW": -2.66}], "agreement": {"margin": 0.1, "all methods": {"on_each_member's_sign": {"agree": 8, "disagree": 0}, "on_each_pair's_order": {"agree": 26, "disagree": 0, "too_close_to_tell": 2}}, "r²SCAN+rVV10 against rev-vdW-DF2": {"on_each_member's_sign": {"agree": 8, "disagree": 0}, "on_each_pair's_order": {"agree": 28, "disagree": 0}, "mean_difference": -0.27, "mean_absolute_difference_as_percent_of_the_mean_size": 11.5, "mean_absolute_difference_in_changes_between_members_as_percent_of_their_mean_size": 9.3}, "optB88-vdW against rev-vdW-DF2": {"on_each_member's_sign": {"agree": 8, "disagree": 0}, "on_each_pair's_order": {"agree": 28, "disagree": 0}, "mean_difference": -0.423, "mean_absolute_difference_as_percent_of_the_mean_size": 17.9, "mean_absolute_difference_in_changes_between_members_as_percent_of_their_mean_size": 7.0}, "BEEF-vdW against rev-vdW-DF2": {"on_each_member's_sign": {"agree": 8, "disagree": 0}, "on_each_pair's_order": {"agree": 26, "disagree": 0, "too_close_to_tell": 2}, "mean_difference": 0.374, "mean_absolute_difference_as_percent_of_the_mean_size": 15.9, "mean_absolute_difference_in_changes_between_members_as_percent_of_their_mean_size": 16.4}}}, {"quantity": "the change of work function, in eV"}]}